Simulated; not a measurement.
{"formula": "Y2RuSn2", "space_group": "C2/m", "property": "Bader charges", "method": {"name": "r²SCAN, with Bader's analysis of the density", "program": "our DFT code", "known_error": "In our tests on over 100 crystals, our DFT code's and VASP's mean charges of an element differed by 0.01 e in the median, and by about 0.3 e at most, in perchlorates, where our DFT code's match a calculation with all the electrons."}, "notes": ["Sites are numbered by element in the order of the structure's list, and are given only where an element's atoms differ by 0.05 e or more.", "A Bader charge is not an oxidation state: in a salt it's usually smaller, and in an alloy it also counts how the atoms share the space.", "Our own script averages the atoms' charges, and gives any maximum of the density on a bond between two like atoms of a non-metal or metalloid to those atoms.", "Electrons between the atoms, as in an electride, count as an atom's unless the density has a maximum there.", "The values leave out spin–orbit coupling."], "caution": "The crystal's structure or ground state is in some doubt; see the notes after the results.", "structure": {"cell": {"a": 11.004, "b": 4.435, "c": 10.976, "beta": 115.44}, "sites": [["Y", "4i", -0.0008, 0, 0.3308], ["Y", "4i", 0.1861, 0, 0.1267], ["Ru", "4i", 0.2806, 0, 0.6695], ["Sn", "4i", 0.3426, 0, 0.4477], ["Sn", "4i", 0.4716, 0, 0.1174]], "relaxed_in": "r²SCAN", "starting_structure": "a guess, made by putting other elements into another crystal's structure, and relaxing or resizing it with learned potentials"}, "values": {"mean_charges_e": {"Y": 1.64, "Ru": -1.46, "Sn": -0.9}, "charges_of_unlike_sites_e": {"Sn1": -0.45, "Sn2": -1.35}, "mean_basin_volumes_Å3": {"Y": 17.1, "Ru": 26.3, "Sn": 30.3}}, "ground_state": {"method": "r²SCAN", "program": "our DFT code", "energy_above_hull_meV_per_atom": 15, "magnetic_order": "none"}, "notes_on_the_results": {"notes": ["The remaining notes are on the crystal's structure and ground state.", "The crystal's relaxation moved far from the starting structure.", "Learned potentials relaxed some other structures of this formula and put them higher, and DFT didn't calculate them, so one may still be lower."]}, "run_times": {"this_property": ["Our DFT code, r²SCAN single point with Bader charges (10 atoms, 450 k-points): 21 s on 16 vCPUs (AMD EPYC)."]}}